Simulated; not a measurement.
{"series": "Adsorption of compounds of Al on Ge(100)-(2×1), with one H on each dimer atom", "what_changes": "the ligands", "about": "These values are gathered from the members' own records, and the series may have further members that aren't given here. A pair of members is compared in the methods that have both. The methods disagree on it if two put it in opposite orders, each by more than any stated margin, and it's otherwise too close to tell if one is within that margin. Signs are counted likewise. A percentage is null where the mean size is within the margin. Agreement between methods doesn't show that they're right.", "quantities": [{"quantity": "adsorption energy, in eV", "methods_and_checks": ["Plane-wave PAW DFT, with one adsorbate in a periodic slab's cell. A learned potential proposed the poses, r²SCAN+rVV10 relaxed the best, and the other functionals took its lowest structure, which they relaxed again on metals and left as it was elsewhere, so another form may be lower in them. Each value is for the lowest structure found in which the adsorbate stays whole, counted from the clean slab and the free adsorbate, and is negative for binding. A member that reacted in every start, or in effect in its lowest structure, is missing. Reactions weren't searched for and no barrier was calculated, so a member with no remark on a lower product may be only metastable too. Members can also differ in their cell, as each one's coverage shows, and unlike surfaces in their slab's thickness and in how fully they're ended."], "members": [{"member": "AlCl3", "note": "0.8 per nm²; Al bonded to the surface's H at 1.78 Å; counted from the monomer, though its vapour can be largely dimers; its class is unchecked against measurements", "r²SCAN+rVV10": -0.87, "rev-vdW-DF2": -0.79, "RPBE-D3": -0.8, "HSE06-D3": -1.05, "ωB97M-V": -0.91}, {"member": "AlMe2Cl", "note": "0.8 per nm²; Al partly bonded to the surface's H at 1.90 Å; counted from the monomer, though its vapour can be largely dimers; its class is unchecked against measurements", "r²SCAN+rVV10": -0.68, "rev-vdW-DF2": -0.6, "RPBE-D3": -0.6, "HSE06-D3": -0.82, "ωB97M-V": -0.72}, {"member": "AlMe3", "note": "0.8 per nm²; Al partly bonded to the surface's H at 1.98 Å; counted from the monomer, though its vapour can be largely dimers; its class is unchecked against measurements", "r²SCAN+rVV10": -0.58, "rev-vdW-DF2": -0.51, "RPBE-D3": -0.5, "HSE06-D3": -0.71, "ωB97M-V": -0.62}, {"member": "AlMe2(OiPr)", "note": "0.8 per nm²; Al partly bonded to the surface's H at 2.03 Å; counted from the monomer, though its vapour can be largely dimers; the search also met a lower product of a reaction, at -0.72 eV in r²SCAN+rVV10; its class is unchecked against measurements", "r²SCAN+rVV10": -0.62, "rev-vdW-DF2": -0.54, "RPBE-D3": -0.54, "HSE06-D3": -0.76, "ωB97M-V": -0.68}, {"member": "AlEt3", "note": "0.8 per nm²; Al partly bonded to the surface's H at 1.94 Å; counted from the monomer, though its vapour can be largely dimers; its class is unchecked against measurements", "r²SCAN+rVV10": -0.73, "rev-vdW-DF2": -0.68, "RPBE-D3": -0.68, "HSE06-D3": -0.9, "ωB97M-V": -0.81}], "agreement": {"margin": 0.05, "all methods": {"on_each_member's_sign": {"agree": 5, "disagree": 0}, "on_each_pair's_order": {"agree": 7, "disagree": 0, "too_close_to_tell": 3}}, "rev-vdW-DF2 against r²SCAN+rVV10": {"on_each_member's_sign": {"agree": 5, "disagree": 0}, "on_each_pair's_order": {"agree": 8, "disagree": 0, "too_close_to_tell": 2}, "mean_difference": 0.072, "mean_absolute_difference_as_percent_of_the_mean_size": 10.3, "mean_absolute_difference_in_changes_between_members_as_percent_of_their_mean_size": 10.1}, "RPBE-D3 against r²SCAN+rVV10": {"on_each_member's_sign": {"agree": 5, "disagree": 0}, "on_each_pair's_order": {"agree": 8, "disagree": 0, "too_close_to_tell": 2}, "mean_difference": 0.072, "mean_absolute_difference_as_percent_of_the_mean_size": 10.3, "mean_absolute_difference_in_changes_between_members_as_percent_of_their_mean_size": 10.1}, "HSE06-D3 against r²SCAN+rVV10": {"on_each_member's_sign": {"agree": 5, "disagree": 0}, "on_each_pair's_order": {"agree": 8, "disagree": 0, "too_close_to_tell": 2}, "mean_difference": -0.152, "mean_absolute_difference_as_percent_of_the_mean_size": 21.8, "mean_absolute_difference_in_changes_between_members_as_percent_of_their_mean_size": 18.8}, "ωB97M-V against r²SCAN+rVV10": {"on_each_member's_sign": {"agree": 5, "disagree": 0}, "on_each_pair's_order": {"agree": 7, "disagree": 0, "too_close_to_tell": 3}, "mean_difference": -0.052, "mean_absolute_difference_as_percent_of_the_mean_size": 7.5, "mean_absolute_difference_in_changes_between_members_as_percent_of_their_mean_size": 14.5}}}]}